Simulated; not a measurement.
{"formula": "La7Pd2S2", "space_group": "Imm2", "property": "magnetic ground state among collinear orders", "method": {"name": "r²SCAN", "program": "dft", "known_error": "On metals with no moment on V to Ni or in an f shell in our tests, it told rightly whether a magnet has a net moment or is an antiferromagnet in 4 of 7, gave moments to 7 of 18 that have no magnetic order, and made weak magnets' moments several times too large. Its competing phases and elements may have used any of our builds. Put on one zero, their energies agreed within 0.13 meV per atom in nine of ten, but about one magnetic run in fifty ended in another state."}, "notes": ["The moments are spins alone, and a site's is that within a sphere whose radius is about 0.4 of its atom's shortest bond.", "A label such as La1 counts that element's sites, in the structure's order."], "caution": "Some of these results are doubtful; see the notes after them.", "structure": {"cell": {"a": 4.048, "b": 16.12, "c": 9.667}, "sites": [["La", "2a", 0, 0, 0], ["La", "4d", 0, 0.1102, 0.4013], ["La", "4d", 0, 0.3172, 0.5997], ["La", "4d", 0, 0.3692, 0.2284], ["Pd", "4d", 0, 0.2441, 0.9056], ["S", "2a", 0, 0, 0.6808], ["S", "2b", 0, 0.5, 0.7382]], "relaxed_in": "r²SCAN", "starting_structure": "a guess, made by putting other elements into a structure that a learned potential had relaxed, and scaling its cell"}, "values": {"magnetic_order": "antiferromagnetic", "kind_of_order_is_decided_in_this_method": true, "net_moment_μB_per_formula_unit": 0.0, "site_moments_μB": {"La1": [0.21, -0.21, 0.0], "La2": [0.22, -0.22, 0.12, -0.12], "La4": [0.13, -0.13], "Pd": [0.03, -0.03, 0.0]}, "list_of_orders": [{"order": "spins opposed in all of the La2–La2 pairs at 3.47 Å, half of the La1–La4 pairs at 3.93 Å, 1/3 of the La2–La4 pairs at 4.52 Å, all of the La4–La4 pairs at 5.82 Å, half of the La1–La2 pairs at 5.87 Å and half at 6.07 Å", "energy_meV_per_magnetic_atom": -4.4}, {"order": "parallel spins", "energy_meV_per_magnetic_atom": 0}, {"order": "spins opposed in half of the La1–La4 pairs at 3.93 Å, all of the La2–La4 pairs at 4.52 Å, all of the La4–La4 pairs at 5.82 Å, none of the La1–La2 pairs at 5.87 Å and all at 6.07 Å", "energy_meV_per_magnetic_atom": 2.9}]}, "ground_state": {"method": "r²SCAN", "program": "dft", "energy_above_hull_meV_per_atom": 127}, "notes_on_the_results": {"notes": ["By their coarse meshes of k-points, the list's energies can be several meV off.", "Spins are opposed in all of the La2–La2 pairs at 3.55 Å and in none of the La2–La4 pairs at 3.77 Å. The pairs that S bridges at over 140° are La–S–La at 5.85 Å (162°), all opposed; and La–S–La at 5.88 Å (144°) and 6.05 Å (147°), half opposed. DFT often gives a metal weak moments that the real one lacks, so this one's may not be real.", "This is the lowest state found from six collinear starts. The list's distances and energies, per magnetic atom, are from rougher runs with fewer k-points, on the structure relaxed from parallel spins. The order that ends lowest has all of La2–La2 at 3.47 Å, half of La1–La4 at 3.93 Å, 1/4 of La2–La4 at 4.52 Å, all of La4–La4 at 5.82 Å, half of La1–La2 at 5.87 Å and half at 6.07 Å opposed. With the two compared states relaxed and with the full k-points, this state lies 9.3 meV per magnetic atom below parallel spins. The list leaves out the state without moments, which lies at +19.1. The atoms that count as magnetic here are 64% of the La.", "In its magnetic order, a distortion shifts atoms by up to 0.06 Å, which is averaged out in the structure that is given."]}}